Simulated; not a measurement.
{"property": "local vibrational modes of a defect", "host": "rutile SnO₂", "formula": "SnO2", "defect": "N on a site of O", "symbol": "N_O", "charge": "-1", "space_group_of_the_host": "P4_2/mnm", "series": ["Local modes of an atom on a site of O in rutile SnO₂", "Local modes of N_O in rutile SnO₂, by charge", "Local modes of N_O(-1) across hosts"], "method": "Every value is calculated by DFT, and not measured, in the plane-wave PAW program VASP 6.6.1, and is in the meta-GGA r²SCAN unless it's under another method's name. The cell has 72 sites, on the lattice of r²SCAN in our DFT code, with one mean-value k-point, a cutoff of 500 eV and the PAW files N_GW_new, O_GW_new and Sn_d. Its charge has a uniform background, and its forces no correction for that. Each run began with a rough one in PBEsol, from neutral atoms, whose mismatch in charge can set off a BRMIX warning there. The form and spin that it starts from were the lowest at this charge in HSE06, in a search of many sites, shapes and spins in our DFT code, on an earlier build, in which this charge is stable for some Fermi levels. That leaves out states whose carrier spreads into the host's bands. Such a search misses a lower form in about 4% of cases. r²SCAN relaxed that start, and moved the light atom (N#1) by ±0.02 Å along three axes. The other force constants began as the perfect supercell's in r²SCAN, with guessed springs for new bonds. Those that a local mode needs were then calculated, by further moves along it, until at least 95% of it lay along calculated moves. That analysis is by our own code. To compare methods, the screened hybrid HSE06 and the GGAs PBEsol and RPBE were each set to relax the defect in that cell, and to move it there along the highest of those modes, up to three (only the highest of a degenerate set), allowing for a small change in their shape. All keep that one lattice. Each method's own would change its values. There is no dispersion term, spin–orbit coupling, temperature or zero-point expansion of the lattice.", "lab_check": "For modes of heavier atoms, r²SCAN passed a check against 45 measured lines in semiconductors, with none in an oxide. It found no mode for one. Its harmonic values of the rest were 2.0% off on average and 9% at worst, and its changes between defects in one host were 8% off, with the right sign in 269 of the 270 that were over 3%. HSE06 was about 2% off, and PBEsol and RPBE 3 to 4% too low. Over both H and heavier atoms, 45 isotope shifts were 4.6% off. Most of the measured lines were read in abstracts, reviews and tables, and no mode in a gap of the host's bands was among them.", "known_error": "In 95 defects in oxides, nitrides and other crystals with wide gaps, a cell of about twice this size changed local modes by 0.5% on average and 2.6% at most, but for one that relaxed otherwise. A 2×2×2 k-mesh changed those of about 120 defects by 0.2% on average and 3% at most. Harder PAW files at 950 eV changed 115 defects' modes by 0.5% on average and 7% at most. Moving every atom changed three defects' by at most 0.2%. A mode near a band's edge can count as local in one cell and not in another, and one can be missed if it's weakly localised, above all in a gap, or if it lies mostly on a displaced neighbour. Under 1,000 cm⁻¹ HSE06's values, which come from its forces, are now and then rough. ", "definitions": "A local mode here lies outside the perfect crystal's phonon bands (over 1% above their top, or in a gap and 2.5% clear of them), and has at least 30% of its kinetic energy on the light atoms and their neighbours. The defect's other atoms may have modes of their own, which are given apart, and only where they were calculated and lie over 2% above the bands. The point group is that of the atoms within about 3 Å of the defect, to 0.05 Å. Modes that it makes degenerate are given as one, at their mean, since the cell's shape and its k-points can split them, and can lower the point group too. Wavenumbers are harmonic unless they're called anharmonic, and are for each element's commonest isotope. Whether a mode shows in infrared absorption or Raman scattering isn't calculated. A light atom's force constants and own wavenumbers are with every other atom held, along its three principal axes, and aren't lines of a spectrum. Its quartiles are those of the wavenumbers among which its kinetic energy along that axis is shared once all atoms move. Inside the host's bands these are rough, since they rest mostly on the perfect crystal's force constants, and are no sharp lines. A small v is a vacancy.", "notes": ["The perfect host's force constants were calculated with the PAW file Sn_d_GW in place of Sn_d."], "structure_in_r²SCAN": {"shape": "One N lies on a 3-fold site of O, with 3 Sn at 2.00 to 2.02 Å.", "point_group": "C2v", "atoms_Å": {"N#1": "0.000 0.000 0.000", "Sn#2": "-1.424 1.402 0.001", "Sn#3": "0.878 -0.909 1.569", "Sn#4": "0.881 -0.908 -1.569", "O#5": "1.860 -1.907 -0.001"}, "largest_force_left_eV/Å": 0.009}, "electrons_in_r²SCAN": {"net_spin_μB": 0, "least_gap_within_one_spin_at_the_k_point_eV": 1.73, "energies_of_other_net_spins_above_it_unrelaxed_eV": {"2 μB": 2.05}}, "top_of_the_host's_phonon_bands_in_r²SCAN": "774 cm⁻¹, from the force constants of a perfect cell of 120 sites. Those lack the long-range field of the longest longitudinal optical waves, which may lie higher, or in a gap. Without that field a gap among the optical bands can also close, and a mode in it then isn't listed.", "local_modes": [{"r²SCAN_wavenumber_cm⁻¹": 882, "degeneracy": 1, "lies": "14% above the host's phonon bands", "motion": "It mainly stretches Sn#2–N#1.", "shares_of_its_kinetic_energy": {"N#1": 0.85, "O#5": 0.07}, "moves_for_a_longest_of_1": {"N#1": "0.71 -0.71 0.00", "Sn#2": "-0.04 0.04 0.00", "O#5": "-0.19 0.19 0.00"}, "changes_of_bonds_with_those_moves": {"N#1–Sn#2": 1.05, "N#1–Sn#3": -0.65, "N#1–Sn#4": -0.66}, "direction_of_N#1's_move": "90° from the c axis", "isotopes_in_r²SCAN": [{"change": "¹⁵N in place of ¹⁴N at N#1", "wavenumber_cm⁻¹": 857, "shift_cm⁻¹": -25.0}, {"change": "¹⁸O in place of ¹⁶O at O#5", "wavenumber_cm⁻¹": 879, "shift_cm⁻¹": -3.1}], "by_method_cm⁻¹": {"r²SCAN": 882, "HSE06": 883, "PBEsol": 856, "RPBE": 869}, "methods'_range_as_%_of_their_mean": 3.1}], "light_atoms_in_r²SCAN": [{"atom": "N#1", "neighbours_Å": {"Sn#2": 1.998, "Sn#3": 2.015, "Sn#4": 2.015}, "principal_axes": [{"axis": "-0.71 0.71 0.00", "force_constant_eV/Å²": 36.6, "own_wavenumber_cm⁻¹": 843, "quartiles_cm⁻¹": [880, 880, 880]}, {"axis": "0.00 0.00 -1.00", "force_constant_eV/Å²": 24.5, "own_wavenumber_cm⁻¹": 690, "quartiles_cm⁻¹": [700, 730, 750]}, {"axis": "0.71 0.71 0.00", "force_constant_eV/Å²": 3.57, "own_wavenumber_cm⁻¹": 263, "quartiles_cm⁻¹": [190, 220, 290]}]}], "bonds_by_method_Å": {"mean from N#1 to Sn#2, Sn#3 and Sn#4": {"r²SCAN": 2.009, "HSE06": 2.006, "PBEsol": 2.009, "RPBE": 2.01}}, "host_crystal": {"primitive_cell_Å": ["0.0000 0.0000 3.2007", "4.7596 0.0000 0.0000", "0.0000 4.7596 0.0000"], "supercell_matrices": {"72 sites": [[-3, 0, 0], [1, -2, 0], [0, 1, 2]]}}, "run_times": ["r²SCAN relaxation, force constants and local modes, in VASP, in the small cell (72 atoms): 1,098 s on 16 vCPUs (AMD EPYC).", "HSE06 relaxation and displacements, in VASP, in the small cell (72 atoms): 1,406 s on 32 vCPUs (AMD EPYC).", "PBEsol relaxation and displacements, in VASP, in the small cell (72 atoms): 223 s on 16 vCPUs (AMD EPYC).", "RPBE relaxation and displacements, in VASP, in the small cell (72 atoms): 414 s on 16 vCPUs (AMD EPYC).", "r²SCAN single point at another spin, in VASP, in the small cell (72 atoms): 218 s on 16 vCPUs (AMD EPYC)."]}